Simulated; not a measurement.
{"material": "I4/mmm Ca₂ZnN₂(001) on Pnma SrZrO₃(101)", "family": "junctions of semiconductors and insulators", "design": {"substrate": "SrZrO3", "film": "Ca2ZnN2", "fit": 1}, "method": "One abrupt interface between two stoichiometric slabs in vacuum, at 0 K, with the film strained to the substrate. Indices are on the axes of each space group's standard setting. Each crystal was relaxed beforehand in r²SCAN+rVV10 in VASP. The learned potential PET-MAD ranked its faces and endings, and with D3 chose the arrangement, and but for magnetic metals and some other magnets set the film's thinning and inner displacements and each slab's far face, which DFT holds as they are. r²SCAN+rVV10 in our DFT code (PAW, 480 eV, dipole correction) relaxed up to 6 Å on each side of the interface, and the same atoms of each slab alone, for up to three pairs of endings. The values are those of the pair with the highest work of separation less the cost of its two cuts, which is the potential's less what the bare slabs gain in DFT. Band edges are those of the unstrained bulk crystals in HSE06, plus any spin–orbit shift from r²SCAN in VASP, lined up by the atoms' potentials in each slab's middle, and followed to the interface along any field there.", "check_against_measurements": {"summary": "The valence offsets were compared with published measurements on 103 pairs, whatever face was measured, and the conduction offsets on 40, many of them derived from measured gaps. They were 0.91 and 0.93 eV off (root mean square). Half of the valence offsets were within 0.38 eV, but 19 missed by over 1 eV, and the worst by 3.9 eV. Sorted afterwards, those with a face that is said to be made neutral by a partly filled plane, or with a warning of a field, did no better than predicting no change, and those with a gap of over 6 eV were about 1.2 eV off. The work and the dipole are unchecked. About a fifth of the library was added after this comparison: most of its magnets, ordered alloys and semimetals, every crystal of over 24 atoms, and those with Pr, Nd or a noble gas.", "properties": {"valence offset": {"bar": "missed, with a mean error in a change of 0.92 eV, against a bar of 0.35 and 1.76 for predicting no change", "least_change_taken_as_resolved": "0.95 eV"}, "conduction offset": {"bar": "missed, with a mean error in a change of 0.70 eV, against a bar of 0.35 and 1.42 for predicting no change", "least_change_taken_as_resolved": "0.95 eV"}}}, "known_limit": "Our DFT code often warns that a k-mesh, which is shifted off Γ, lacks the crystal's symmetry. For 107 bulk crystals with that warning, the HSE06 gaps were within 0.1 eV of VASP's. Its effect on the slabs is untested.", "warnings": ["Nothing tests how far the two crystals would react in time, or whether this interface could be grown. Other faces, endings or oxygen contents can give very different values."], "substrate": {"formula": "SrZrO3", "space_group": "Pnma", "lattice_lengths_A": [5.826, 8.203, 5.782], "face": "(101)", "cells_in_the_ending": 1, "outer_planes_before_relaxing": "O₄, Zr₄O at 0.4 Å, O₃ at 0.7 Å, Sr₃O₄ at 2.4 Å", "on_the_relaxed_bare_face": "each element's outermost atom lies at a depth of 0.0 Å for O, 0.4 Å for Zr and 2.1 Å for Sr", "hse06_gap_eV": 5.3, "r2scan_rvv10_gap_without_spin_orbit_coupling_eV": 4.28, "spin_orbit_coupling_included": true, "bare_ionisation_energy_eV": 6.7, "bare_electron_affinity_eV": 1.39}, "film": {"formula": "Ca2ZnN2", "space_group": "I4/mmm", "lattice_lengths_A": [3.563, 3.563, 12.53], "face": "(001)", "cells_in_the_ending": 1, "outer_planes_before_relaxing": "CaN, Zn at 2.0 Å", "on_the_relaxed_bare_face": "each element's outermost atom lies at a depth of 0.0 Å for Ca, 0.2 Å for N and 2.0 Å for Zn", "note": "The lattice lengths are the unstrained crystal's, and the bare levels the strained film's.", "hse06_gap_eV": 1.6, "r2scan_rvv10_gap_without_spin_orbit_coupling_eV": 0.94, "spin_orbit_coupling_included": true, "bare_ionisation_energy_eV": 2.82, "bare_electron_affinity_eV": 1.22}, "fit": "5 cells of Ca₂ZnN₂(001) on 1 of SrZrO₃(101), with [120] along [010], in 67.3 Å² and 200 atoms; the film is strained by +3.0% and +2.9% in the plane and −1.0% along its normal", "values": {"valence_offset_eV": 1.6, "conduction_offset_eV": -2.1, "work_of_separation_J_per_m2": 1.52, "shortest_distance_across_A": 2.19, "interface_dipole_eV": -2.27, "alignment": "straddling (type I), with the lower conduction edge in Ca₂ZnN₂ and the higher valence edge in Ca₂ZnN₂"}, "standard_errors": {}, "definitions": {"valence_offset_eV": "The film's valence edge less the substrate's.", "conduction_offset_eV": "The film's conduction edge less the substrate's.", "work_of_separation_J_per_m2": "The energy to part the interface into two relaxed slabs, with the film still strained.", "shortest_distance_across_A": "The shortest distance between an atom of the substrate and one of the film.", "interface_dipole_eV": "How far joining raises the film's levels against the substrate's, from where a common vacuum level puts them."}, "search": ["the learned potential PET-MAD, with D3's dispersion, relaxed 32 placings of 2 pairs of endings, and has a work of separation of 1.64 J/m² for this one", "SrZrO₃ ends, before relaxing and in one cell of its face, in O₄, Zr₄O at 0.4 Å, O₃ at 0.7 Å, Sr₃O₄ at 2.4 Å", "Ca₂ZnN₂ ends, before relaxing and in one cell of its face, in CaN, Zn at 2.0 Å"], "other_endings": ["in the same DFT with SrZrO₃ ending in Sr₃O₄, Sr at 0.3 Å, O₄ at 1.9 Å, Zr₄O at 2.2 Å, which ranks 0.43 J/m² behind: valence offset +2.42 eV, conduction offset −1.29 eV, dipole −0.01 eV and work of separation 1.09 J/m², with a bare ionisation energy of 5.25 eV for SrZrO₃ and Ca–O nearest across (its joined cell's furthest atom, of Ca, moved 0.90 Å)"], "bonding": "shortest distance across 2.19 Å (Ca–O, the film's atom first); contacts within 1.17 times their covalent radii and 0.7 Å of both atoms' shortest: Ca–O 8.9 per nm² at 2.19–2.78 Å, N–Zr 5.9 per nm² at 2.33–2.42 Å", "structure": {"cell_A": [[8.203, 0.0, 0.0], [0.0, 8.208, 0.0], [0.0, 0.0, 57.6]], "symbols": "Sr Sr O O O O Sr Sr O O O O Zr Zr Zr Zr O O O O Sr Sr O O O O Sr Sr O O O O Zr Zr Zr Zr O O O O Sr Sr O O O O Sr Sr O O O O Zr Zr Zr Zr O O O O Sr Sr O O O O Sr Sr O O O O Zr Zr Zr Zr O O O O Sr Sr O O O O Sr Sr O O O O Zr Zr Zr Zr O O O O Ca N Zn N Ca Ca N Zn N Ca Ca N Zn N Ca Ca N Zn N Ca Ca N Zn N Ca Ca N Zn N Ca Ca N Zn N Ca Ca N Zn N Ca Ca N Zn N Ca Ca N Zn N Ca Ca N Zn N Ca Ca N Zn N Ca Ca N Zn N Ca Ca N Zn N Ca Ca N Zn N Ca Ca N Zn N Ca Ca N Zn N Ca Ca N Zn N Ca Ca N Zn N Ca Ca N Zn N Ca", "substrate_atoms": 100, "positions_from_the_learned_potential_A": [[2.05, 6.1, 7.32], [2.05, 1.56, 7.3], [4.45, 4.13, 7.25], [7.85, 4.14, 7.25], [3.73, 7.87, 7.23], [0.37, 7.87, 7.23], [6.16, 2.25, 7.42], [6.15, 6.01, 7.47], [6.15, 0.19, 8.84], [3.7, 1.92, 9.04], [0.39, 1.92, 9.04], [2.05, 4.44, 9.1], [8.18, 8.08, 9.23], [0.02, 3.98, 9.25], [4.09, 3.98, 9.25], [4.13, 8.08, 9.23], [6.15, 3.54, 9.52], [4.5, 6.03, 9.51], [7.8, 6.03, 9.51], [2.05, 7.77, 9.58], [2.05, 1.84, 11.19], [2.05, 5.9, 11.27], [4.42, 0.17, 11.33], [7.89, 0.17, 11.33], [3.78, 3.71, 11.35], [0.32, 3.71, 11.35], [6.15, 6.19, 11.45], [6.15, 2.03, 11.5], [6.15, 4.23, 13.01], [3.79, 6.06, 13.08], [0.31, 6.06, 13.08], [2.05, 0.28, 13.16], [0.0, 4.01, 13.38], [0.0, 8.11, 13.38], [4.1, 8.11, 13.38], [4.1, 4.01, 13.38], [6.15, 7.74, 13.61], [4.41, 1.96, 13.69], [7.89, 1.96, 13.69], [2.05, 3.79, 13.76], [2.05, 5.98, 15.29], [2.05, 1.82, 15.34], [4.41, 4.34, 15.43], [7.89, 4.34, 15.43], [3.79, 7.82, 15.44], [0.31, 7.82, 15.44], [6.15, 2.13, 15.54], [6.15, 6.18, 15.59], [6.15, 0.16, 17.11], [3.79, 1.99, 17.18], [0.31, 1.99, 17.18], [2.05, 4.41, 17.27], [0.0, 8.15, 17.49], [0.0, 4.04, 17.49], [4.1, 4.04, 17.49], [4.1, 8.15, 17.49], [6.15, 3.67, 17.71], [4.41, 6.1, 17.8], [7.89, 6.1, 17.8], [2.05, 7.93, 17.86], [2.05, 1.9, 19.39], [2.05, 5.96, 19.44], [4.41, 0.26, 19.54], [7.89, 0.26, 19.54], [3.79, 3.75, 19.54], [0.31, 3.75, 19.54], [6.15, 6.26, 19.64], [6.15, 2.11, 19.69], [6.15, 4.29, 21.22], [3.8, 6.15, 21.22], [0.31, 6.12, 21.24], [2.07, 0.34, 21.41], [8.2, 4.08, 21.61], [0.01, 8.16, 21.6], [4.12, 8.18, 21.6], [4.1, 4.11, 21.6], [6.18, 7.77, 21.78], [4.43, 2.05, 21.86], [7.9, 2.01, 21.87], [2.04, 3.89, 21.96], [2.07, 6.0, 23.63], [2.06, 1.94, 23.57], [4.31, 4.54, 23.63], [7.81, 4.34, 23.63], [4.04, 7.95, 23.64], [0.25, 7.77, 23.64], [6.14, 2.19, 23.72], [6.15, 6.23, 23.89], [6.28, 8.19, 25.7], [4.14, 2.16, 25.21], [8.17, 1.93, 25.23], [1.97, 3.87, 25.25], [0.23, 8.1, 25.68], [8.13, 3.9, 25.69], [3.92, 4.19, 25.69], [4.17, 0.2, 25.68], [6.05, 4.06, 25.85], [3.88, 6.28, 25.85], [0.24, 6.02, 25.86], [2.15, 0.41, 25.6], [1.29, 7.82, 50.37], [0.46, 5.36, 50.17], [0.46, 5.36, 48.34], [0.46, 5.36, 46.52], [1.28, 7.82, 46.33], [0.46, 5.36, 44.19], [7.84, 2.9, 43.99], [1.28, 7.82, 42.17], [1.28, 7.82, 40.34], [0.46, 5.36, 40.14], [1.28, 7.82, 37.99], [0.46, 5.36, 37.79], [0.46, 5.36, 35.96], [0.46, 5.36, 34.14], [1.28, 7.82, 33.94], [0.48, 5.38, 31.82], [7.86, 2.9, 31.49], [1.04, 8.12, 29.73], [0.6, 8.19, 27.94], [0.29, 5.83, 28.05], [2.93, 4.54, 50.37], [2.1, 2.08, 50.17], [2.1, 2.08, 48.34], [2.1, 2.08, 46.52], [2.92, 4.54, 46.33], [2.1, 2.08, 44.19], [1.28, 7.82, 43.99], [2.92, 4.54, 42.17], [2.92, 4.54, 40.34], [2.1, 2.08, 40.14], [2.92, 4.54, 37.99], [2.1, 2.08, 37.79], [2.1, 2.08, 35.96], [2.1, 2.08, 34.14], [2.92, 4.54, 33.94], [2.1, 2.07, 31.8], [1.3, 7.84, 31.51], [3.11, 4.18, 29.69], [3.49, 4.08, 27.88], [2.06, 2.01, 27.33], [6.21, 6.18, 50.37], [5.39, 3.72, 50.17], [5.39, 3.72, 48.34], [5.38, 3.72, 46.52], [6.2, 6.18, 46.33], [5.38, 3.72, 44.19], [4.56, 1.26, 43.99], [6.2, 6.18, 42.17], [6.2, 6.18, 40.34], [5.38, 3.72, 40.14], [6.2, 6.18, 37.99], [5.38, 3.72, 37.79], [5.38, 3.72, 35.96], [5.38, 3.72, 34.14], [6.2, 6.18, 33.94], [5.41, 3.69, 31.82], [4.55, 1.27, 31.49], [6.17, 6.16, 30.07], [6.13, 6.12, 28.31], [5.86, 3.78, 28.03], [7.85, 2.9, 50.37], [7.03, 0.44, 50.17], [7.03, 0.44, 48.34], [7.02, 0.43, 46.52], [7.84, 2.9, 46.33], [7.02, 0.44, 44.19], [6.2, 6.18, 43.99], [7.84, 2.9, 42.17], [7.84, 2.9, 40.34], [7.02, 0.44, 40.14], [7.84, 2.9, 37.99], [7.02, 0.44, 37.79], [7.02, 0.44, 35.96], [7.02, 0.44, 34.14], [7.84, 2.9, 33.94], [6.99, 0.46, 31.81], [6.22, 6.2, 31.81], [8.15, 3.08, 29.69], [0.03, 3.47, 27.88], [6.46, 0.22, 27.96], [4.57, 1.26, 50.37], [3.74, 7.0, 50.17], [3.74, 7.0, 48.34], [3.74, 7.0, 46.52], [4.56, 1.26, 46.33], [3.74, 7.0, 44.19], [2.92, 4.54, 43.99], [4.56, 1.26, 42.17], [4.56, 1.26, 40.34], [3.74, 7.0, 40.14], [4.56, 1.26, 37.99], [3.74, 7.0, 37.79], [3.74, 7.0, 35.96], [3.74, 7.0, 34.14], [4.56, 1.26, 33.94], [3.71, 6.98, 31.82], [2.91, 4.52, 31.47], [4.25, 1.05, 29.7], [4.14, 0.64, 27.9], [3.79, 6.46, 28.04]], "relaxed_positions_A": [[2.05, 6.1, 7.32], [2.05, 1.56, 7.3], [4.45, 4.13, 7.25], [7.85, 4.14, 7.25], [3.73, 7.87, 7.23], [0.37, 7.87, 7.23], [6.16, 2.25, 7.42], [6.15, 6.01, 7.47], [6.15, 0.19, 8.84], [3.7, 1.92, 9.04], [0.39, 1.92, 9.04], [2.05, 4.44, 9.1], [8.18, 8.08, 9.23], [0.02, 3.98, 9.25], [4.09, 3.98, 9.25], [4.13, 8.08, 9.23], [6.15, 3.54, 9.52], [4.5, 6.03, 9.51], [7.8, 6.03, 9.51], [2.05, 7.77, 9.58], [2.05, 1.84, 11.19], [2.05, 5.9, 11.27], [4.42, 0.17, 11.33], [7.89, 0.17, 11.33], [3.78, 3.71, 11.35], [0.32, 3.71, 11.35], [6.15, 6.19, 11.45], [6.15, 2.03, 11.5], [6.15, 4.23, 13.01], [3.79, 6.06, 13.08], [0.31, 6.06, 13.08], [2.05, 0.28, 13.16], [0.0, 4.01, 13.38], [0.0, 8.11, 13.38], [4.1, 8.11, 13.38], [4.1, 4.01, 13.38], [6.15, 7.74, 13.61], [4.41, 1.96, 13.69], [7.89, 1.96, 13.69], [2.05, 3.79, 13.76], [2.05, 5.98, 15.29], [2.05, 1.82, 15.34], [4.41, 4.34, 15.43], [7.89, 4.34, 15.43], [3.79, 7.82, 15.44], [0.31, 7.82, 15.44], [6.15, 2.13, 15.54], [6.15, 6.18, 15.59], [6.15, 0.16, 17.11], [3.79, 1.99, 17.18], [0.31, 1.99, 17.18], [2.05, 4.41, 17.27], [0.0, 8.15, 17.49], [0.0, 4.04, 17.49], [4.1, 4.04, 17.49], [4.1, 8.15, 17.49], [6.15, 3.67, 17.71], [4.41, 6.1, 17.8], [7.89, 6.1, 17.8], [2.05, 7.93, 17.86], [2.05, 1.9, 19.39], [2.05, 5.96, 19.44], [4.41, 0.26, 19.54], [7.89, 0.26, 19.54], [3.79, 3.75, 19.54], [0.31, 3.75, 19.54], [6.15, 6.26, 19.64], [6.15, 2.11, 19.69], [6.15, 4.29, 21.22], [3.79, 6.15, 21.25], [0.32, 6.11, 21.27], [2.07, 0.33, 21.42], [8.2, 4.07, 21.59], [0.01, 8.16, 21.58], [4.12, 8.18, 21.59], [4.1, 4.1, 21.58], [6.18, 7.79, 21.8], [4.41, 2.05, 21.87], [7.91, 2.01, 21.88], [2.04, 3.89, 21.97], [2.08, 6.01, 23.58], [2.07, 1.93, 23.57], [4.31, 4.54, 23.63], [7.8, 4.32, 23.64], [4.04, 7.95, 23.65], [0.27, 7.77, 23.64], [6.15, 2.17, 23.71], [6.15, 6.23, 23.86], [6.28, 8.18, 25.71], [4.15, 2.17, 25.24], [8.17, 1.93, 25.26], [1.97, 3.86, 25.28], [0.23, 8.09, 25.64], [8.12, 3.91, 25.65], [3.93, 4.2, 25.65], [4.18, 0.19, 25.66], [6.04, 4.07, 25.86], [3.89, 6.28, 25.87], [0.23, 6.02, 25.88], [2.15, 0.4, 25.66], [1.29, 7.81, 50.43], [0.46, 5.35, 50.22], [0.46, 5.35, 48.39], [0.46, 5.34, 46.57], [1.28, 7.81, 46.38], [0.46, 5.34, 44.24], [7.84, 2.88, 44.05], [1.28, 7.81, 42.22], [1.28, 7.81, 40.4], [0.46, 5.34, 40.2], [1.28, 7.81, 38.04], [0.46, 5.34, 37.84], [0.46, 5.34, 36.02], [0.46, 5.34, 34.19], [1.28, 7.81, 33.99], [0.48, 5.36, 31.84], [7.86, 2.87, 31.55], [1.09, 8.08, 29.79], [0.63, 8.16, 28.03], [0.29, 5.8, 28.06], [2.93, 4.52, 50.43], [2.1, 2.06, 50.22], [2.1, 2.06, 48.39], [2.1, 2.06, 46.57], [2.92, 4.52, 46.38], [2.1, 2.06, 44.24], [1.28, 7.81, 44.05], [2.92, 4.52, 42.22], [2.92, 4.52, 40.4], [2.1, 2.06, 40.2], [2.92, 4.52, 38.04], [2.1, 2.06, 37.84], [2.1, 2.06, 36.02], [2.1, 2.06, 34.19], [2.92, 4.52, 33.99], [2.1, 2.06, 31.85], [1.3, 7.82, 31.6], [3.06, 4.2, 29.74], [3.46, 4.11, 27.94], [2.06, 2.02, 27.36], [6.21, 6.17, 50.43], [5.38, 3.7, 50.22], [5.38, 3.7, 48.39], [5.38, 3.7, 46.57], [6.2, 6.16, 46.38], [5.38, 3.7, 44.24], [4.56, 1.24, 44.05], [6.2, 6.17, 42.22], [6.2, 6.16, 40.4], [5.38, 3.7, 40.2], [6.2, 6.17, 38.04], [5.38, 3.7, 37.84], [5.38, 3.7, 36.02], [5.38, 3.7, 34.19], [6.2, 6.17, 33.99], [5.4, 3.67, 31.84], [4.54, 1.25, 31.56], [6.17, 6.16, 30.09], [6.13, 6.13, 28.34], [5.83, 3.79, 28.04], [7.85, 2.88, 50.43], [7.02, 0.42, 50.22], [7.02, 0.42, 48.39], [7.02, 0.42, 46.57], [7.84, 2.88, 46.38], [7.02, 0.42, 44.24], [6.2, 6.17, 44.05], [7.84, 2.88, 42.22], [7.84, 2.88, 40.4], [7.02, 0.42, 40.2], [7.84, 2.88, 38.04], [7.02, 0.42, 37.84], [7.02, 0.42, 36.02], [7.02, 0.42, 34.19], [7.84, 2.88, 33.99], [7.0, 0.44, 31.83], [6.21, 6.17, 31.84], [8.12, 3.02, 29.73], [-0.01, 3.44, 27.94], [6.49, 0.23, 27.96], [4.57, 1.24, 50.43], [3.74, 6.99, 50.22], [3.74, 6.99, 48.39], [3.74, 6.98, 46.57], [4.56, 1.24, 46.38], [3.74, 6.99, 44.24], [2.92, 4.52, 44.05], [4.56, 1.24, 42.22], [4.56, 1.24, 40.4], [3.74, 6.99, 40.2], [4.56, 1.24, 38.04], [3.74, 6.99, 37.84], [3.74, 6.99, 36.02], [3.74, 6.99, 34.19], [4.56, 1.24, 33.99], [3.71, 6.97, 31.84], [2.91, 4.5, 31.55], [4.27, 1.08, 29.74], [4.18, 0.66, 27.95], [3.79, 6.49, 28.05]], "largest_force_eV_per_A": 0.041}, "notes_on_the_results": {"warnings": ["In the slab of Ca₂ZnN₂, the elements' potentials have shifted from the bulk's by amounts that differ by 0.31 eV, and their mean places its edges."]}, "run_times": ["structure search with the learned potential PET-MAD and D3 (200 atoms): 401 s on 16 vCPUs (AMD EPYC).", "r²SCAN+rVV10 potentials and edges of a bulk crystal in our DFT code, 2 runs (5 to 20 atoms): 7 s each on 16 vCPUs (AMD EPYC, Intel Xeon).", "HSE06 band edges of a bulk crystal in our DFT code (20 atoms): 8 s on 60 vCPUs (AMD EPYC).", "HSE06 band edges of a bulk crystal in our DFT code (5 atoms): 6 s on 16 vCPUs (AMD EPYC).", "r²SCAN+rVV10 relaxation of a slab in our DFT code, 5 runs (100 to 200 atoms): 61 to 783 s each on 16 vCPUs (AMD EPYC, Intel Xeon).", "r²SCAN+rVV10 single point of a slab in our DFT code, 2 runs (200 atoms): 187 to 218 s each on 60 vCPUs (AMD EPYC, Intel Xeon).", "r²SCAN+rVV10 single point of a slab in our DFT code, 3 runs (100 atoms): 81 to 129 s each on 16 vCPUs (AMD EPYC)."]}